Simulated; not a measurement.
{"series": "Pairs of Si on a site of La with a defect between the sites in hexagonal La2O3, at the charge +2", "what_changes": "the partner", "about": "These values are gathered from the members' own records, and the series may have further members that aren't given here. A pair of members is compared in the methods that have both. The methods disagree on it if two put it in opposite orders, each by more than any stated margin, and it's otherwise too close to tell if one is within that margin. Signs are counted likewise. A percentage is null where the mean size is within the margin. Agreement between methods doesn't show that they're right.", "quantities": [{"quantity": "the relaxation volume with the Fermi level tied to the conduction band's edge, in Å³", "methods_and_checks": ["Plane-wave PAW DFT, from supercells' stresses, with each method on its own lattice. Against measurements, and as a share of their mean size, HSE06 missed the volumes of 12 dopants in Si, Ge, GaAs and diamond by 20% on average, the pressure shifts of 16 levels in Si, Ge, GaAs and InP by 19%, and the traceless dipoles of 6 defects in Si and diamond by 26%, with every clear sign right. Most of those levels' shifts are largely the band's own. No other host was checked, and so no oxide or nitride."], "members": [{"member": "an interstitial H", "HSE06": 4.1, "DD-r²SCAN": 2.3, "r²SCAN": 2.5}, {"member": "an interstitial O", "HSE06": 12.0, "DD-r²SCAN": 9.6, "r²SCAN": 8.8}], "agreement": {"margin": 0.7, "all methods": {"on_each_member's_sign": {"agree": 2, "disagree": 0}, "on_each_pair's_order": {"agree": 1, "disagree": 0}}, "DD-r²SCAN against HSE06": {"on_each_member's_sign": {"agree": 2, "disagree": 0}, "on_each_pair's_order": {"agree": 1, "disagree": 0}, "mean_difference": -2.1, "mean_absolute_difference_as_percent_of_the_mean_size": 26.1, "mean_absolute_difference_in_changes_between_members_as_percent_of_their_mean_size": 7.6}, "r²SCAN against HSE06": {"on_each_member's_sign": {"agree": 2, "disagree": 0}, "on_each_pair's_order": {"agree": 1, "disagree": 0}, "mean_difference": -2.4, "mean_absolute_difference_as_percent_of_the_mean_size": 29.8, "mean_absolute_difference_in_changes_between_members_as_percent_of_their_mean_size": 20.3}}}]}